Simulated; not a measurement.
{"title": "Ordered monolayers of R–CH=CH₂ (R = dodecyl) on Si(110), with one H on each top Si atom", "method": "Plane-wave PAW DFT in VASP 6.6.1, at 0 K with no vibrations. rev-vdW-DF2 relaxed the structures, and r²SCAN+rVV10, optB88-vdW and BEEF-vdW are single points on those. The three vdW-DFs use VASP's recommended PAW datasets at 500 eV, and r²SCAN+rVV10 harder ones at 600 eV. The single points have real-space projectors, a dipole correction and on a metal a finer mesh of k-points than the relaxations. Smearing is Gaussian, of 0.15 eV on a metal and otherwise 0.03, and energies are extrapolated to none. At each density, rigid molecules with extended chains were packed from random starts, the learned potential PET-MAD-S with D3 relaxed and varied the best of those, and DFT relaxed the lowest few. The free molecule is the lowest of up to four conformers, with its chain extended.", "known_errors": "This kind of calculation missed our marks against measured monolayers, each of which was compared at its measured density, or else at the one with the lowest energy per molecule. For 33 layers the change of work function was off by 0.5 to 0.6 eV (69 to 87%, by the functional), mostly too negative, which is about as poor as guessing one value. Only 8 of those were measured from a clean face, and there rev-vdW-DF2 was off by 0.4 eV (56%). The tilts of 22 were off by 23° (109%), mostly too large. The thicknesses of 13 were off by 18%, and the densities of 18 by 19%, both mostly too small. The energies are unchecked. A second, harder search of 55 random layers found a packing over 0.1 eV lower for 3 of them, by up to 0.3 eV (16%). It moved their changes of work function, which depend strongly on the packing, by about 0.14 eV (12%) on average, and by up to 1.6 eV. Finer k-points moved 16 layers' energies by at most 0.02 eV (0.3% on average). The layer is a perfect crystal with at most three molecules in its cell, on a flat face. So small a cell can space the heads unevenly, which overstates a layer's crowding. A real layer has disordered chains, domains and pinholes, and may rebuild the face, as thiolates do on Cu, Ag and Au by binding adatoms. The search started from the stated form of the head, with acidic protons free to move, so another form may be lower. No barrier to forming the layer, or to its falling apart, was calculated. The energies leave out the entropy that a gas loses on binding, and any solvent, so they don't by themselves say which density forms. ", "face": {"name": "Si(110), with one H on each top Si atom", "made": "The slab was cut from the bulk crystal, with 5 atomic layers and an H-capped back. The lowest layer and its H are held. It keeps the lattice constants of r²SCAN+rVV10, and was relaxed again in each layer's own cell."}, "molecule": {"formula": "C₁₄H₂₈", "smiles": "C=CCCCCCCCCCCCC", "R": "dodecyl"}, "equation": "Si–H* + R–CH=CH₂ → Si–CH₂CH₂R*", "notation": "* marks what is on the face, and a negative energy is downhill from the clean face and the gas. A tilt is from the face's normal, and the thickness runs from the clean face's highest atom to each molecule's highest, both other than H, and is averaged over the cell's molecules. The change of work function is that of the vacuum level over the face, against that under the slab. It leaves out band bending.", "layers": [{"molecules_per_nm²": 4.79, "area_per_molecule_Å²": 20.9, "molecules_in_the_cell": 2, "k_points": "2×3", "energy_of_the_equation_per_molecule_eV": {"rev-vdW-DF2": -2.27, "r²SCAN+rVV10": -2.36, "optB88-vdW": -2.7, "BEEF-vdW": -1.78}, "energy_per_area_in_rev-vdW-DF2_eV_per_nm²": -10.9, "change_of_work_function_eV": {"rev-vdW-DF2": -0.72, "r²SCAN+rVV10": -0.73, "optB88-vdW": -0.72, "BEEF-vdW": -0.71}, "tilt_of_each_tail_degrees": [35, 35], "thickness_Å": 15.6, "gauche_bonds_within_the_cell's_tails": 0, "each_molecule's_bonds_to_the_face_Å": ["C–Si 1.91", "C–Si 1.93"], "packings_relaxed_with_the_potential": 80, "DFT's_other_packings_above_it_eV_per_molecule": [0.03, 0.07]}, {"molecules_per_nm²": 3.19, "area_per_molecule_Å²": 31.3, "molecules_in_the_cell": 2, "k_points": "2×3", "energy_of_the_equation_per_molecule_eV": {"rev-vdW-DF2": -2.26, "r²SCAN+rVV10": -2.32, "optB88-vdW": -2.65, "BEEF-vdW": -1.86}, "energy_per_area_in_rev-vdW-DF2_eV_per_nm²": -7.2, "change_of_work_function_eV": {"rev-vdW-DF2": -0.53, "r²SCAN+rVV10": -0.54, "optB88-vdW": -0.53, "BEEF-vdW": -0.52}, "tilt_of_each_tail_degrees": [56, 55], "thickness_Å": 11.7, "gauche_bonds_within_the_cell's_tails": 0, "each_molecule's_bonds_to_the_face_Å": ["C–Si 1.91", "C–Si 1.92"], "packings_relaxed_with_the_potential": 80, "DFT's_other_packings_above_it_eV_per_molecule": [0.02, 0.05]}], "between_the_densities": {"molecules_per_nm²_with_the_lowest_energy_per_molecule": {"rev-vdW-DF2": 4.79, "r²SCAN+rVV10": 4.79, "optB88-vdW": 4.79, "BEEF-vdW": 3.19}, "one_density_is_within_0.05_eV_of_the_lowest_in_every_method": true, "energy_of_each_added_molecule_eV": {"from 3.19 to 4.79 per nm²": {"rev-vdW-DF2": -2.3, "r²SCAN+rVV10": -2.4, "optB88-vdW": -2.8, "BEEF-vdW": -1.6}}, "note": "An added molecule's energy is a small difference between two layers, which magnifies their errors several times."}, "structure_of_one_layer": {"molecules_per_nm²": 4.79, "cell_Å": [[7.687, 0.0, 0.0], [0.0, 5.436, 0.0], [0.0, 0.0, 48.0]], "atoms_Å": ["Si 1.92 4.08 2.21 held", "H 1.92 3.20 1.00 held", "Si 0.00 0.00 2.21 held", "H 0.00 0.87 1.00 held", "Si 0.00 1.36 4.14", "Si 1.93 2.72 4.15", "Si 1.93 4.06 6.10", "Si 0.02 5.43 6.06", "Si 3.83 1.35 8.04", "Si 1.93 2.76 8.08", "Si 5.76 4.05 9.80", "H 5.84 3.19 11.03", "Si 3.87 5.41 9.97", "Si 5.77 4.08 2.21 held", "H 5.77 3.20 1.00 held", "Si 3.84 0.00 2.21 held", "H 3.84 0.87 1.00 held", "Si 3.84 1.35 4.15", "Si 5.76 2.72 4.13", "Si 5.76 4.09 6.05", "Si 3.83 5.45 6.09", "Si 0.03 1.37 7.96", "Si 5.77 2.68 7.93", "Si 1.88 4.13 10.05", "Si -0.04 5.45 9.86", "H -0.15 0.90 11.08", "C 4.34 0.89 11.59", "C 4.30 0.03 12.86", "C 5.30 0.52 13.91", "C 5.36 -0.39 15.14", "C 6.53 -0.08 16.07", "C 6.61 -1.04 17.26", "C 7.82 -0.79 18.16", "C 7.90 -1.77 19.34", "C 9.10 -1.52 20.25", "C 9.18 -2.49 21.43", "C 10.37 -2.22 22.35", "C 10.47 -3.18 23.53", "C 11.67 -2.88 24.44", "C 11.78 -3.83 25.63", "H 5.38 1.21 11.41", "H 3.77 1.81 11.72", "H 3.28 0.03 13.28", "H 4.55 -1.02 12.63", "H 6.31 0.55 13.44", "H 5.07 1.56 14.21", "H 4.41 -0.32 15.70", "H 5.44 -1.44 14.80", "H 7.47 -0.12 15.50", "H 6.45 0.96 16.44", "H 6.65 -2.08 16.88", "H 5.68 -0.97 17.86", "H 8.75 -0.86 17.56", "H 7.78 0.25 18.55", "H 7.94 -2.80 18.95", "H 6.97 -1.71 19.93", "H 9.05 -0.48 20.64", "H 10.03 -1.58 19.66", "H 8.24 -2.45 22.01", "H 9.24 -3.53 21.04", "H 11.31 -2.27 21.76", "H 10.31 -1.18 22.72", "H 9.54 -3.13 24.13", "H 10.54 -4.22 23.16", "H 11.59 -1.84 24.80", "H 12.59 -2.92 23.83", "H 12.66 -3.60 26.25", "H 10.89 -3.77 26.27", "H 11.88 -4.88 25.29", "C 1.78 3.17 11.72", "C 0.77 3.64 12.78", "C 0.83 2.77 14.05", "C 2.07 2.98 14.91", "C 2.13 2.03 16.11", "C 3.33 2.28 17.03", "C 3.40 1.33 18.22", "C 4.59 1.59 19.15", "C 4.66 0.62 20.34", "C 5.86 0.88 21.26", "C 5.94 -0.10 22.43", "C 7.12 0.15 23.37", "C 7.21 -0.84 24.53", "C 8.38 -0.55 25.46", "H 1.58 2.10 11.49", "H 2.79 3.22 12.15", "H 0.96 4.70 13.04", "H -0.25 3.60 12.36", "H -0.07 2.96 14.66", "H 0.76 1.70 13.74", "H 2.99 2.85 14.30", "H 2.09 4.03 15.27", "H 1.20 2.12 16.70", "H 2.16 0.99 15.75", "H 3.30 3.33 17.40", "H 4.27 2.20 16.44", "H 2.46 1.40 18.80", "H 3.45 0.28 17.85", "H 4.53 2.63 19.53", "H 5.53 1.53 18.57", "H 4.71 -0.42 19.95", "H 3.73 0.68 20.92", "H 6.79 0.83 20.67", "H 5.80 1.91 21.65", "H 4.99 -0.06 23.01", "H 6.00 -1.14 22.04", "H 8.06 0.13 22.79", "H 7.04 1.18 23.78", "H 7.30 -1.86 24.12", "H 6.27 -0.83 25.10", "H 8.44 -1.29 26.28", "H 9.34 -0.58 24.92", "H 8.29 0.45 25.92"]}, "run_times": ["rev-vdW-DF2 relaxation of a molecule in VASP, with the learned potential PET-MAD-S choosing the steps, 2 runs (42 atoms): 369 to 515 s each on 32 vCPUs (AMD EPYC).", "single points of a molecule in VASP, in rev-vdW-DF2, optB88-vdW, BEEF-vdW (42 atoms): 471 s on 32 vCPUs (AMD EPYC).", "single points of a molecule in VASP, in r²SCAN+rVV10 (42 atoms): 364 s on 32 vCPUs (AMD EPYC).", "search over packings with the learned potential PET-MAD-S and D3, 2 runs (112 to 126 atoms): 895 to 1,221 s each on 32 vCPUs (AMD EPYC).", "rev-vdW-DF2 relaxation in VASP, with the learned potential PET-MAD-S choosing the steps, 6 runs (112 to 126 atoms): 306 to 1,251 s each on 32 vCPUs (AMD EPYC, Intel Xeon).", "rev-vdW-DF2 relaxation in VASP, with the learned potential PET-MAD-S choosing the steps, 6 runs (28 to 42 atoms): 182 to 456 s each on 16 vCPUs (AMD EPYC, Intel Xeon).", "single points in VASP, in rev-vdW-DF2, optB88-vdW, BEEF-vdW, 2 runs (112 to 126 atoms): 465 to 697 s each on 32 vCPUs (AMD EPYC, Intel Xeon).", "single points in VASP, in r²SCAN+rVV10, 4 runs (28 to 126 atoms): 168 to 796 s each on 32 vCPUs (AMD EPYC).", "single points in VASP, in rev-vdW-DF2, with spin, 2 runs (112 to 126 atoms): 273 to 439 s each on 32 vCPUs (AMD EPYC, Intel Xeon).", "single points in VASP, in rev-vdW-DF2, optB88-vdW, BEEF-vdW, 2 runs (28 to 42 atoms): 245 to 412 s each on 16 vCPUs (AMD EPYC, Intel Xeon)."]}